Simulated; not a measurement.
{"material": "perovskite BaTiO₃ with 4 Y for Ba and 4 Al for Ti in 8 formula units, with its cations in a quasi-random order, stress-free", "wanted": "its energy against competing phases", "series": ["perovskite ATiO₃ with 4 Y for A and 4 Al for Ti in 8 formula units, with its cations in a quasi-random order, stress-free: A changes", "perovskite BaTiO₃ with 4 M for Ba and 4 Al for Ti in 8 formula units, with its cations in a quasi-random order, stress-free: M changes", "perovskite BaTiO₃ with n times 1 Y for Ba and 1 Al for Ti, with its cations in a quasi-random order, stress-free: the share changes"], "method": "Plane-wave PAW DFT in VASP 6.6.1 (a patched build, r10), at 0 K and without spin, in a neutral periodic cell, Ba₄Y₄Ti₄Al₄O₂₄. It has a cutoff of 600 eV, mostly the GW potentials, a correction for Pulay stress, and 8 k-points, moved a quarter of a step off Γ. Its cations' order is the one in that cell whose pair correlations are nearest to a random alloy's. The learned potential PET-MAD searched for distortions from 34 shaken starts, and PBEsol relaxed its lowest 3 minima and went on from the lowest. As the cell repeats, its added Y and Al atoms form an endless network of sites under 4 Å apart. Each functional relaxed the atoms and the lattice itself, and went on downhill wherever a vibration at Γ was unstable, alone or with a strain, whose stiffness was taken from the learned potential. So only distortions with this cell's period were tried. Each other phase has its own search and relaxations, in a cell and on a k-mesh of its own. HSE06's energies are for the r²SCAN+rVV10 structures, as PBEsol's on a fine k-mesh plus the hybrid's change from it on a coarse one.", "definitions": "A formula unit is that of the undoped host, BaTiO₃, with its share of any added or missing atoms. Energies have no zero-point or thermal part, and no surfaces. A cell's framework is the bonds of the cations on Ti's sites, up to 1.3 times each one's mean length. The cell counts as its phase while it keeps most of the ideal framework's bonds, gains few others, and keeps roughly its shape, so it may be tilted, distorted, or rebuilt around a dopant. Coordinations are Hoppe's effective ones. Other compounds of these elements, which weren't tried, may lie lower.", "known_errors": ["These energies have no check against measurements for such oxides.", "In four cases, finer k-meshes moved these energies by up to 1.5 meV per formula unit (6% of that difference), and HSE06's by up to 4 meV (1% of that one).", "A doped cell is one arrangement, and not an average over them. So the arrangement, and the cell's shape, can decide the sign of a change, and of a trend with the share.", "The learned potential slightly favours polar forms. Of the first 135 cells that were searched again from another seed, two ended lower, by 1 and 4 meV per formula unit. "], "a_formula_unit_could_split_into": {"perovskite BaTiO₃": 0.5, "perovskite YAlO₃": 0.5}, "its energy over the compounds into which it could split, in meV per formula unit": {"r²SCAN+rVV10": 467.0, "PBEsol": 416.3, "LDA": 424.1, "HSE06": 457.9, "methods_agree_on_the_sign": "yes"}, "each_phase_in_r²SCAN+rVV10": {"perovskite": {"space_group": "P1", "a_b_c_A": [3.896, 3.841, 3.837], "volume_per_formula_unit_A3": 57.42, "mean_bond_A_and_coordination": {"Ba": [2.748, 10.9], "Y": [2.439, 7.9], "Ti": [1.943, 5.7], "Al": [1.939, 5.9]}, "framework's_bonds": {"ideal": 48, "lost": 0, "new": 0}, "largest_shift_from_an_ideal_site_A": 0.47, "HSE06_gap_eV": 4.02}, "perovskite BaTiO₃": {"space_group": "R3m", "a_b_c_A": [4.005, 4.005, 4.007], "volume_per_formula_unit_A3": 64.27, "mean_bond_A_and_coordination": {"Ba": [2.829, 11.9], "Ti": [1.952, 5.1]}, "framework's_bonds": {"ideal": 24, "lost": 0, "new": 0}, "largest_shift_from_an_ideal_site_A": 0.19, "HSE06_gap_eV": 3.87}, "perovskite YAlO₃": {"space_group": "Pnma", "a_b_c_A": [3.705, 3.705, 3.681], "volume_per_formula_unit_A3": 50.53, "mean_bond_A_and_coordination": {"Y": [2.368, 7.5], "Al": [1.902, 6.0]}, "framework's_bonds": {"ideal": 24, "lost": 0, "new": 0}, "largest_shift_from_an_ideal_site_A": 0.45, "HSE06_gap_eV": 7.38}}, "run_times": ["a search with the learned potential PET-MAD, 3 runs (20 to 40 atoms): 81 to 208 s each on 16 vCPUs (AMD EPYC).", "PBEsol relaxation in VASP, 4 runs (40 atoms): 310 to 500 s each on 32 vCPUs (AMD EPYC, Intel Xeon).", "PBEsol forces on displaced atoms in VASP, 13 runs (40 atoms): 1,141 to 1,909 s each on 32 vCPUs (AMD EPYC, Intel Xeon).", "r²SCAN+rVV10 relaxation in VASP (40 atoms): 1,351 s on 32 vCPUs (Intel Xeon).", "PBEsol permittivity and Born charges by perturbation theory in VASP, 2 runs (40 atoms): 1,251 to 1,408 s each on 32 vCPUs (AMD EPYC).", "r²SCAN+rVV10 forces on displaced atoms in VASP, 5 runs (40 atoms): 926 to 1,523 s each on 32 vCPUs (AMD EPYC, Intel Xeon).", "r²SCAN+rVV10 relaxation under constant forces in VASP, 2 runs (40 atoms): 1,335 to 1,469 s each on 32 vCPUs (AMD EPYC, Intel Xeon).", "r²SCAN+rVV10 levels on a fine mesh in VASP (40 atoms): 1,064 s on 32 vCPUs (AMD EPYC).", "PBEsol relaxation under constant forces in VASP, 2 runs (40 atoms): 189 to 391 s each on 32 vCPUs (AMD EPYC, Intel Xeon).", "PBEsol levels on a fine mesh in VASP, 2 runs (40 atoms): 474 to 505 s each on 32 vCPUs (AMD EPYC).", "LDA relaxation in VASP (40 atoms): 327 s on 32 vCPUs (Intel Xeon).", "LDA forces on displaced atoms in VASP, 3 runs (40 atoms): 198 to 1,053 s each on 32 vCPUs (AMD EPYC, Intel Xeon).", "LDA permittivity and Born charges by perturbation theory in VASP (40 atoms): 1,166 s on 32 vCPUs (Intel Xeon).", "LDA relaxation under constant forces in VASP, 2 runs (40 atoms): 177 to 211 s each on 32 vCPUs (Intel Xeon).", "LDA levels on a fine mesh in VASP (40 atoms): 456 s on 32 vCPUs (AMD EPYC).", "HSE06 single point in VASP, 3 runs (20 to 40 atoms): 238 to 1,032 s each on 32 vCPUs (AMD EPYC).", "dielectric-dependent hybrid single point in VASP (40 atoms): 761 s on 32 vCPUs (Intel Xeon).", "PBEsol relaxation in VASP, 6 runs (20 atoms): 72 to 265 s each on 16 vCPUs (AMD EPYC, Intel Xeon).", "PBEsol forces on displaced atoms in VASP, 4 runs (20 atoms): 243 to 845 s each on 16 vCPUs (AMD EPYC, Intel Xeon).", "r²SCAN+rVV10 relaxation in VASP, 2 runs (20 atoms): 420 to 628 s each on 16 vCPUs (AMD EPYC).", "PBEsol permittivity and Born charges by perturbation theory in VASP, 2 runs (20 atoms): 324 to 1,120 s each on 16 vCPUs (AMD EPYC, Intel Xeon).", "r²SCAN+rVV10 forces on displaced atoms in VASP, 4 runs (20 atoms): 353 to 859 s each on 16 vCPUs (AMD EPYC, Intel Xeon).", "LDA relaxation in VASP, 2 runs (20 atoms): 111 to 174 s each on 16 vCPUs (AMD EPYC, Intel Xeon).", "LDA forces on displaced atoms in VASP, 2 runs (20 atoms): 150 to 547 s each on 16 vCPUs (AMD EPYC, Intel Xeon).", "PBEsol levels on a fine mesh in VASP, 2 runs (20 atoms): 95 to 291 s each on 16 vCPUs (AMD EPYC)."]}